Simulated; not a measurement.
{"formula": "RaGdCuS3", "space_group": "Cmcm", "property": "magnetic ground state among collinear orders", "method": {"name": "r²SCAN", "program": "dft", "known_error": "On compounds whose moments are Gd's in our tests, it told rightly whether a magnet has a net moment or is an antiferromagnet in 74 of 88, and gave a net moment to 14 of the 68 antiferromagnets."}, "notes": ["The moments are spins alone, and a site's is that within a sphere whose radius is about 0.4 of its atom's shortest bond.", "The values with spin–orbit coupling rest on a further run, with no atom moved and the spins started along c. All the others leave it out.", "Rough estimates, from structures that learned potentials relaxed, put some other structures of this formula higher, and DFT didn't calculate them.", "Nearly all the compounds of Ra from which the hull is built are copies of like elements' compounds, so a missing competing phase is likelier than usual.", "The gap in r²SCAN is typically 20 to 30% too narrow, by our tests."], "caution": "Some of these results are doubtful; see the notes after them.", "structure": {"cell": {"a": 4.072, "b": 13.861, "c": 10.363}, "sites": [["Ra", "4c", 0, 0.2576, 0.25], ["Gd", "4a", 0, 0, 0], ["Cu", "4c", 0, 0.5339, 0.25], ["S", "4c", 0, 0.9389, 0.25], ["S", "8f", 0, 0.3709, 0.5643]], "relaxed_in": "r²SCAN", "starting_structure": "a guess, made by putting other elements into another crystal's structure, with its cell estimated from like compounds, by learned potentials and a fit to DFT's volumes"}, "values": {"magnetic_order": "antiferromagnetic", "kind_of_order_is_decided_in_this_method": true, "net_moment_μB_per_formula_unit": 0.0, "site_moments_μB": {"Gd": [6.95, -6.95]}, "with_spin_orbit": {"sizes_of_spin_moments_μB": {"Gd": 6.92}}, "without_it_on_the_same_k_points": {"sizes_of_spin_moments_μB": {"Gd": 6.95}}, "list_of_orders": [{"order": "the ground state's order (spins opposed in all of the Gd–Gd pairs at 4.07 Å, all at 5.18 Å and half at 7.22 Å)", "energy_meV_per_magnetic_atom": -1.4}, {"order": "spins opposed in all of the Gd–Gd pairs at 4.07 Å, half at 5.18 Å and half at 7.22 Å", "energy_meV_per_magnetic_atom": -1.1}, {"order": "spins opposed in none of the Gd–Gd pairs at 4.07 Å, all at 5.18 Å and none at 7.22 Å", "energy_meV_per_magnetic_atom": -0.8}, {"order": "spins opposed in none of the Gd–Gd pairs at 4.07 Å, all at 5.18 Å and all at 7.22 Å", "energy_meV_per_magnetic_atom": -0.8}, {"order": "parallel spins", "energy_meV_per_magnetic_atom": 0}]}, "ground_state": {"method": "r²SCAN", "program": "dft", "energy_above_hull_meV_per_atom": 0}, "notes_on_the_results": {"notes": ["By their coarse meshes of k-points, the list's energies can be several meV off.", "Spins are opposed in all of the Gd–Gd pairs at 4.07 Å and in all at 5.18 Å. The spins form alternating (112) layers, 3.1 Å apart. The pairs that S bridges at over 140° are Gd–S–Gd at 5.18 Å (144°), all opposed.", "This is the lowest state found from nine collinear starts. The list's distances and energies, per Gd, are from rougher runs with fewer k-points, on the structure relaxed from parallel spins. With the full k-points, and relaxed only where that promised a gain, this state lies 1.4 meV per Gd below parallel spins. Relaxing this order promised next to no gain, so its structure is the one to which the parallel start relaxed. The list leaves out further states, from −0.8 up."]}}